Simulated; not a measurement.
{"formula": "Al(HPO4)(H2PO4)·4H2O", "space_group": "P2_1", "property": "Bader charges", "method": {"name": "r²SCAN+rVV10, with Bader's analysis of the density", "program": "our DFT code", "known_error": "In our tests on over 100 crystals, our DFT code's and VASP's mean charges of an element differed by 0.01 e in the median, and by about 0.3 e at most, in perchlorates, where our DFT code's match a calculation with all the electrons."}, "notes": ["Sites are numbered by element in the order of the structure's list, and are given only where an element's atoms differ by 0.05 e or more.", "A Bader charge is not an oxidation state: in a salt it's usually smaller, and in an alloy it also counts how the atoms share the space.", "Our own script averages the atoms' charges, and gives any maximum of the density on a bond between two like atoms of a non-metal or metalloid to those atoms.", "The remaining notes are on the crystal's structure and ground state.", "The gap in r²SCAN+rVV10 is typically 20 to 30% too narrow, by our tests."], "structure": {"cell": {"a": 7.23, "b": 7.409, "c": 8.324, "beta": 106.36}, "sites": [["Al", "2a", 0.0008, 0.0004, 0.2481], ["H", "2a", 0.014, 0.0026, 0.7478], ["H", "2a", 0.1882, 0.7227, 0.2033], ["H", "2a", 0.1891, 0.774, 0.7025], ["H", "2a", 0.284, 0.8929, 0.1389], ["H", "2a", 0.284, 0.6038, 0.6388], ["H", "2a", 0.3588, 0.5026, 0.4187], ["H", "2a", 0.3702, 0.9968, 0.9214], ["H", "2a", 0.4396, 0.1763, 0.1418], ["H", "2a", 0.4399, 0.323, 0.6421], ["H", "2a", 0.4325, 0.4472, 0.9479], ["H", "2a", 0.44, 0.0525, 0.4527], ["P", "2a", 0.189, 0.164, 0.6143], ["P", "2a", 0.1909, 0.3407, 0.1175], ["O", "2a", 0.0508, 0.3169, 0.6143], ["O", "2a", 0.054, 0.1849, 0.1161], ["O", "2a", 0.157, 0.0052, 0.727], ["O", "2a", 0.1598, 0.4976, 0.2281], ["O", "2a", 0.1811, 0.0999, 0.4393], ["O", "2a", 0.1807, 0.4004, 0.9395], ["O", "2a", 0.2031, 0.6425, 0.7107], ["O", "2a", 0.2038, 0.8551, 0.2112], ["O", "2a", 0.4039, 0.217, 0.702], ["O", "2a", 0.4066, 0.2834, 0.2014], ["O", "2a", 0.4295, 0.5094, 0.5378], ["O", "2a", 0.4354, 0.9881, 0.0405]], "relaxed_in": "r²SCAN+rVV10", "starting_structure": "a guess, made by putting other elements into another crystal's structure, and relaxing or resizing it with learned potentials"}, "values": {"mean_charges_e": {"Al": 2.63, "H": 0.65, "P": 3.89, "O": -1.47}, "charges_of_unlike_sites_e": {"O1": -1.61, "O2": -1.62, "O3": -1.49, "O4": -1.51, "O5": -1.61, "O6": -1.61, "O7": -1.35, "O8": -1.36, "O9": -1.47, "O10": -1.47, "O11": -1.25, "O12": -1.25}, "mean_basin_volumes_Å3": {"Al": 3.2, "H": 1.5, "P": 2.8, "O": 15.6}}, "ground_state": {"method": "r²SCAN+rVV10", "program": "our DFT code", "energy_above_hull_meV_per_atom": 0, "magnetic_order": "none"}, "run_times": {"this_property": ["Our DFT code, r²SCAN+rVV10 single point with Bader charges (52 atoms, 100 k-points): 19 s on 16 vCPUs (AMD EPYC)."]}}